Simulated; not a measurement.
{"formula": "Ti6NbRu5", "space_group": "Immm", "property": "plasma frequency and Fermi velocity", "method": {"name": "r²SCAN", "program": "The DFT code and BoltzTraP2 26.3.1", "known_error": "In our tests on 28 metals, its plasma frequencies missed the measured ones by 13% in the median and were mostly too high, most of all in the magnets Fe and FeSn, at 1.7 and 2.6 times the measured."}, "notes": ["BoltzTraP2 interpolated the bands from 454 irreducible k-points. The sums over the Fermi surface are at 300 K, without spin–orbit coupling. The plasma frequency is Drude's, unscreened. All electrons are taken to have one mean free path λ, which isn't calculated. Correlations that make electrons heavier are left out."], "values": {"plasma_frequency_eV": 4.72, "rms_fermi_velocity_1e5_m_per_s": 4.38, "resistivity_times_mean_free_path_1e-16_ohm_m2": 10.4, "lowest_plasma_frequency_eV": 4.06, "highest_plasma_frequency_eV": 5.19, "resistivity_times_mean_free_path_along_best_axis_1e-16_ohm_m2": 9.1, "resistivity_times_mean_free_path_along_worst_axis_1e-16_ohm_m2": 13.1}, "structure": {"cell": {"a": 4.376, "b": 6.185, "c": 13.134}, "sites": [["Ti", "4g", 0, 0.2556, 0], ["Ti", "8l", 0, 0.2478, 0.3309], ["Nb", "2b", 0, 0.5, 0.5], ["Ru", "2c", 0.5, 0.5, 0], ["Ru", "4i", 0, 0, 0.168], ["Ru", "4j", 0.5, 0, 0.3331]], "relaxed_in": "r²SCAN", "starting_structure": "a guess, made by putting other elements into a known structure and scaling its cell"}, "ground_state": {"method": "r²SCAN", "program": "dft", "energy_above_hull_meV_per_atom": 56, "magnetic_order": "none"}, "notes_on_the_results": {"notes": ["The plasma frequency is 5.19 eV along b, 4.85 along c and 4.06 along a, with a root mean square of 4.72. On their own k-mesh, these sums have 0.66 states per eV and atom at the Fermi level.", "The resistivity times λ is 9.10 × 10⁻¹⁶ Ω m² along b, 9.88 along c and 13.1 along a, with a harmonic mean of 10.4."]}, "run_times": {"this_property": ["r²SCAN single point with band energies, 5 runs (12 atoms, 243 k-points): from 10 s (bands at 77 k-points) to 21 s (bands at 320 k-points) on 16 vCPUs, summing to 82 s.", "BoltzTraP2, band interpolation and Boltzmann transport, 3 runs (12 atoms): from 5 s (8 bands, 77 irreducible k-points) to 9 s (9 bands, 454 irreducible k-points) on 4 vCPUs, summing to 20 s.", "Together these used 23 vCPU-minutes."]}}